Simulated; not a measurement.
{"series": "Wet etching by NH₂O⁻, with 3 further water molecules: Si–NH₂, with NH₂ or OH on the centre", "what_changes": "the number of OH groups on the centre", "about": "These values are gathered from the members' own records, and the series may have further members that aren't given here. A pair of members is compared in the methods that have both. The methods disagree on it if two put it in opposite orders, each by more than any stated margin, and it's otherwise too close to tell if one is within that margin. Signs are counted likewise. A percentage is null where the mean size is within the margin. Agreement between methods doesn't show that they're right.", "quantities": [{"quantity": "the free-energy barrier at 25 °C, in kJ/mol, as the largest rise from the separate reactants, their complex or an intermediate", "methods_and_checks": ["Each cluster is a free molecule, whose name gives the bond that breaks after a dash, or as atoms 1 and 2 of its SMILES, and one step's rate isn't a film's etch rate. The functionals' values are def2-TZVPD single points by PySCF 2.15.1, in SMD water unless another continuum is named, on B3LYP-D4's structures, which a learned potential proposed, and with B3LYP-D4's vibrations. Any CCSD(T) is Psi4 1.11's DLPNO, with MP2's correction to the basis limit and ωB97M-V's solvation. The separate reactants are the cluster alone, and the etchant with its waters, each at 1 mol/L but for water, which is pure. Every method's barrier is along the path whose top is the lowest found by ωB97M-V, though it may start from a minimum beside that path, and every method's highest free energy is on that same path, which needn't be the lowest by the other methods. These calculations missed their check against measurements. ωB97M-V's barriers are 13 kJ/mol (17%) off on average for molecules in water, and order 49 of 53 clearly different pairs rightly, but its differences are about as far off as the measured ones are large. Against films' etch rates it's 27 kJ/mol (30%) off for Si, Ge and their compounds, and 44 (54%) too low for metals' oxides. It orders only 24 of 35 clear pairs of films rightly, and wrongly makes nitride faster than silica in dilute HF, and Ge slower than Si in H₂O₂."], "members": [{"member": "Si(NH₂)₃–NH₂", "note": "Associative.", "ωB97M-V": 59.8, "PBE0-D3(BJ)": 62.8, "r²SCAN-D4": 56.8, "LC-ωPBE-D3(BJ)": 66.6, "CCSD(T)": 64.6, "ωB97M-V in C-PCM": 64.7}, {"member": "Si(OH)₃–NH₂", "note": "Associative.", "ωB97M-V": 44.7, "PBE0-D3(BJ)": 43.4, "r²SCAN-D4": 39.2, "LC-ωPBE-D3(BJ)": 42.8, "CCSD(T)": 44.1, "ωB97M-V in C-PCM": 42.1}], "agreement": {"margin": 4.0, "all methods": {"on_each_member's_sign": {"agree": 2, "disagree": 0}, "on_each_pair's_order": {"agree": 1, "disagree": 0}}, "PBE0-D3(BJ) against ωB97M-V": {"on_each_member's_sign": {"agree": 2, "disagree": 0}, "on_each_pair's_order": {"agree": 1, "disagree": 0}, "mean_difference": 0.85, "mean_absolute_difference_as_percent_of_the_mean_size": 4.1, "mean_absolute_difference_in_changes_between_members_as_percent_of_their_mean_size": 28.5}, "r²SCAN-D4 against ωB97M-V": {"on_each_member's_sign": {"agree": 2, "disagree": 0}, "on_each_pair's_order": {"agree": 1, "disagree": 0}, "mean_difference": -4.25, "mean_absolute_difference_as_percent_of_the_mean_size": 8.1, "mean_absolute_difference_in_changes_between_members_as_percent_of_their_mean_size": 16.6}, "LC-ωPBE-D3(BJ) against ωB97M-V": {"on_each_member's_sign": {"agree": 2, "disagree": 0}, "on_each_pair's_order": {"agree": 1, "disagree": 0}, "mean_difference": 2.45, "mean_absolute_difference_as_percent_of_the_mean_size": 8.3, "mean_absolute_difference_in_changes_between_members_as_percent_of_their_mean_size": 57.6}, "CCSD(T) against ωB97M-V": {"on_each_member's_sign": {"agree": 2, "disagree": 0}, "on_each_pair's_order": {"agree": 1, "disagree": 0}, "mean_difference": 2.1, "mean_absolute_difference_as_percent_of_the_mean_size": 5.2, "mean_absolute_difference_in_changes_between_members_as_percent_of_their_mean_size": 35.8}, "ωB97M-V in C-PCM against ωB97M-V": {"on_each_member's_sign": {"agree": 2, "disagree": 0}, "on_each_pair's_order": {"agree": 1, "disagree": 0}, "mean_difference": 1.15, "mean_absolute_difference_as_percent_of_the_mean_size": 7.2, "mean_absolute_difference_in_changes_between_members_as_percent_of_their_mean_size": 49.7}}}, {"quantity": "the path's highest free energy above the separate reactants at 25 °C, in kJ/mol", "methods_and_checks": ["Each cluster is a free molecule, whose name gives the bond that breaks after a dash, or as atoms 1 and 2 of its SMILES, and one step's rate isn't a film's etch rate. The functionals' values are def2-TZVPD single points by PySCF 2.15.1, in SMD water unless another continuum is named, on B3LYP-D4's structures, which a learned potential proposed, and with B3LYP-D4's vibrations. Any CCSD(T) is Psi4 1.11's DLPNO, with MP2's correction to the basis limit and ωB97M-V's solvation. The separate reactants are the cluster alone, and the etchant with its waters, each at 1 mol/L but for water, which is pure. Every method's barrier is along the path whose top is the lowest found by ωB97M-V, though it may start from a minimum beside that path, and every method's highest free energy is on that same path, which needn't be the lowest by the other methods. These calculations missed their check against measurements. ωB97M-V's barriers are 13 kJ/mol (17%) off on average for molecules in water, and order 49 of 53 clearly different pairs rightly, but its differences are about as far off as the measured ones are large. Against films' etch rates it's 27 kJ/mol (30%) off for Si, Ge and their compounds, and 44 (54%) too low for metals' oxides. It orders only 24 of 35 clear pairs of films rightly, and wrongly makes nitride faster than silica in dilute HF, and Ge slower than Si in H₂O₂."], "members": [{"member": "Si(NH₂)₃–NH₂", "ωB97M-V": 59.8, "PBE0-D3(BJ)": 62.8, "r²SCAN-D4": 56.8, "LC-ωPBE-D3(BJ)": 66.6, "CCSD(T)": 64.6, "ωB97M-V in C-PCM": 64.7}, {"member": "Si(OH)₃–NH₂", "ωB97M-V": 31.4, "PBE0-D3(BJ)": 26.6, "r²SCAN-D4": 21.3, "LC-ωPBE-D3(BJ)": 32.5, "CCSD(T)": 31.9, "ωB97M-V in C-PCM": 28.1}], "agreement": {"margin": 4.0, "all methods": {"on_each_member's_sign": {"agree": 2, "disagree": 0}, "on_each_pair's_order": {"agree": 1, "disagree": 0}}, "PBE0-D3(BJ) against ωB97M-V": {"on_each_member's_sign": {"agree": 2, "disagree": 0}, "on_each_pair's_order": {"agree": 1, "disagree": 0}, "mean_difference": -0.9, "mean_absolute_difference_as_percent_of_the_mean_size": 8.6, "mean_absolute_difference_in_changes_between_members_as_percent_of_their_mean_size": 27.5}, "r²SCAN-D4 against ωB97M-V": {"on_each_member's_sign": {"agree": 2, "disagree": 0}, "on_each_pair's_order": {"agree": 1, "disagree": 0}, "mean_difference": -6.55, "mean_absolute_difference_as_percent_of_the_mean_size": 14.4, "mean_absolute_difference_in_changes_between_members_as_percent_of_their_mean_size": 25.0}, "LC-ωPBE-D3(BJ) against ωB97M-V": {"on_each_member's_sign": {"agree": 2, "disagree": 0}, "on_each_pair's_order": {"agree": 1, "disagree": 0}, "mean_difference": 3.95, "mean_absolute_difference_as_percent_of_the_mean_size": 8.7, "mean_absolute_difference_in_changes_between_members_as_percent_of_their_mean_size": 20.1}, "CCSD(T) against ωB97M-V": {"on_each_member's_sign": {"agree": 2, "disagree": 0}, "on_each_pair's_order": {"agree": 1, "disagree": 0}, "mean_difference": 2.65, "mean_absolute_difference_as_percent_of_the_mean_size": 5.8, "mean_absolute_difference_in_changes_between_members_as_percent_of_their_mean_size": 15.1}, "ωB97M-V in C-PCM against ωB97M-V": {"on_each_member's_sign": {"agree": 2, "disagree": 0}, "on_each_pair's_order": {"agree": 1, "disagree": 0}, "mean_difference": 0.8, "mean_absolute_difference_as_percent_of_the_mean_size": 9.0, "mean_absolute_difference_in_changes_between_members_as_percent_of_their_mean_size": 28.9}}}]}